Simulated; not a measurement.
{"formula": "BaGaAsO", "space_group": "P6_3mc", "property": "effective masses", "method": {"name": "r²SCAN without spin–orbit coupling or phonons, as the bare bands' conductivity masses, averaged over each edge's carriers at 300 K", "program": "The DFT code and BoltzTraP2 26.3.1", "known_error": "In our tests against HSE06 with spin–orbit coupling, r²SCAN's mean masses were 8% off for the electrons of 12 semiconductors and 13% off for the holes of nine, which were mostly too light."}, "notes": ["A carrier's mass is the harmonic mean over directions.", "The distance to the next band is the least at one k-point, among the states within 0.1 eV of the edge.", "The remaining notes are on the crystal's structure and ground state.", "The gap in r²SCAN is typically 20 to 30% too narrow, by our tests."], "values": {"electron_mass_mₑ": 0.12, "electron_masses_by_direction_mₑ": {"in the ab plane": 0.083, "along c": 5.6}, "electron_density_of_states_mass_mₑ": 0.32, "effective_density_of_conduction_states_at_300_K_per_cm3": 4.6e+18, "conduction_bottom_at": "Γ", "distance_to_the_next_conduction_band_eV": 0.0, "hole_mass_mₑ": 0.6, "hole_masses_by_direction_mₑ": {"in the ab plane": 0.43, "along c": 3.4}, "hole_density_of_states_mass_mₑ": 1.3, "effective_density_of_valence_states_at_300_K_per_cm3": 3.7e+19, "valence_top_at": "Γ", "distance_to_the_next_valence_band_eV": 0.0}, "structure": {"cell": {"a": 4.153, "c": 12.34}, "sites": [["Ba", "2b", "1/3", "2/3", 0], ["Ga", "2a", 0, 0, 0.222], ["As", "2b", "1/3", "2/3", 0.2901], ["O", "2a", 0, 0, 0.0718]], "relaxed_in": "r²SCAN", "starting_structure": "a guess, made by putting other elements into another crystal's structure, and relaxing or resizing it with learned potentials"}, "ground_state": {"method": "r²SCAN", "program": "dft", "energy_above_hull_meV_per_atom": 0, "magnetic_order": "none"}, "notes_on_the_results": {"notes": ["Two bands meet at the valence top."]}, "run_times": {"this_property": ["r²SCAN single point with band energies, 4 runs (8 atoms, 72 k-points): from 17 s (bands at 44 k-points) to 26 s (bands at 84 k-points) on 4 vCPUs (AMD EPYC), summing to 82 s.", "r²SCAN single point with band energies, 2 runs (8 atoms, 72 k-points, bands at 320 k-points): 11 to 12 s each on 16 vCPUs (AMD EPYC).", "BoltzTraP2, band interpolation and Boltzmann transport (8 atoms, 6 bands, 199 irreducible k-points): 28 s on 4 vCPUs (AMD EPYC).", "Together these used 13 vCPU-minutes."]}}